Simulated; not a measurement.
{"formula": "Ti2Nb2Ir", "space_group": "I4/mmm", "property": "Bader charges", "method": {"name": "r²SCAN, with Bader's analysis of the density", "program": "our DFT code", "known_error": "In our tests on over 100 crystals, our DFT code's and VASP's mean charges of an element differed by 0.01 e in the median, and by about 0.3 e at most, in perchlorates, where our DFT code's match a calculation with all the electrons."}, "notes": ["A Bader charge is not an oxidation state: in a salt it's usually smaller, and in an alloy it also counts how the atoms share the space.", "Our own script averages the atoms' charges, and gives any maximum of the density on a bond between two like atoms of a non-metal or metalloid to those atoms.", "Electrons between the atoms, as in an electride, count as an atom's unless the density has a maximum there.", "The values leave out spin–orbit coupling."], "values": {"mean_charges_e": {"Ti": 1.2, "Nb": -0.3, "Ir": -1.81}, "mean_basin_volumes_Å3": {"Ti": 10.5, "Nb": 18.7, "Ir": 23.2}}, "structure": {"cell": {"a": 3.158, "c": 16.338}, "sites": [["Ti", "4e", 0, 0, 0.4048], ["Nb", "4e", 0, 0, 0.1993], ["Ir", "2a", 0, 0, 0]], "relaxed_in": "r²SCAN", "starting_structure": "a guess, made by putting other elements into a known structure and scaling its cell"}, "ground_state": {"method": "r²SCAN", "program": "our DFT code", "energy_above_hull_meV_per_atom": 47, "magnetic_order": "none"}, "run_times": {"this_property": ["Our DFT code, r²SCAN single point with Bader charges (5 atoms, 1,024 k-points): 16 s on 4 vCPUs (AMD EPYC)."]}}